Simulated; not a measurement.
{"material": "Fm-3m NdSe(100) on P-4m2 InGaAs₂(001) [zincblende (100)]", "family": "metals on semiconductors and insulators", "design": {"substrate": "InGaAs2", "film": "NdSe", "fit": 1}, "method": "One abrupt interface between two stoichiometric slabs in vacuum, at 0 K, with the film strained to the substrate. Indices are on the axes of each space group's standard setting. Each crystal was relaxed beforehand in r²SCAN+rVV10 in VASP. The learned potential PET-MAD ranked its faces and endings, and with D3 chose the arrangement, and but for magnetic metals and some other magnets set the film's thinning and inner displacements and each slab's far face, which DFT holds as they are. r²SCAN+rVV10 in our DFT code (PAW, 480 eV, dipole correction) relaxed up to 6 Å on each side of the interface, and the same atoms of each slab alone, for up to three pairs of endings. The values are those of the pair with the highest work of separation less the cost of its two cuts, which is the potential's less what the bare slabs gain in DFT. Band edges are those of the unstrained bulk crystals in HSE06, plus any spin–orbit shift from r²SCAN in VASP, lined up by the atoms' potentials in each slab's middle, and followed to the interface along any field there.", "check_against_measurements": {"summary": "The barriers were compared with published measurements on 249 pairs, whatever face was measured and with a pair's two barriers related by its measured gap, and were 0.45 eV off for electrons and 0.53 for holes (root mean square), with the largest misses on wide gaps. Their differences between two substrates under one metal beat predicting none, though for electrons only narrowly without the gaps of over 5 eV, but those between two metals on one substrate didn't: they were 0.44 eV off against 0.38, though 70% of those measured at 0.2 eV or more had the right sign. The works were compared with those of 62 pairs, mostly from liquid drops on ceramics or glass and then raised by 28% (the median by which the solid metals' calculated surface energies exceed their liquids' measured surface tensions), and were 0.76 J/m² too high on average, most of all on nitrides, SiC and diamond, and their differences were worse than predicting none (1.04 against 0.54 J/m²). The dipole is unchecked. Where two metals' barriers were calculated to differ by 0.65 eV or more, the measured difference was typically a third of that, so a ranking of metals is the calculation's, and may not hold in real contacts. The 25 electron barriers that were calculated at 0.6 eV or less, with 1.5 eV or more for holes, were 0.5 eV too low on average. About a fifth of the library was added after this comparison: most of its magnets, ordered alloys and semimetals, every crystal of over 24 atoms, and those with Pr, Nd or a noble gas. Eleven electron barriers with those metals, seven of them Cr's, were then 0.77 eV off, or 0.43 without Cr on BN, which was 2.2 eV too low. Three more were stopped unfinished.", "properties": {"electron barrier": {"bar": "missed, with an error in a change of substrate of 0.63 eV, against a bar of 0.40 and 1.31 for predicting no change", "least_change_taken_as_resolved": "0.65 eV"}, "hole barrier": {"bar": "missed, with an error in a change of substrate of 0.80 eV, against a bar of 0.40 and 1.71 for predicting no change", "least_change_taken_as_resolved": "0.8 eV"}}, "failed": {"a barrier's change between two metals on one substrate": "an error of 0.44 eV, against a bar of 0.40 and 0.38 for predicting no change", "work of separation": "an error in a change of 1.04 J/m², against a bar of 0.45 and 0.54 for predicting no change"}}, "warnings": ["Under this face, InGaAs₂'s ordered cell has planes with unlike shares of In and Ga, where a random alloy's are alike. So its bare levels and the values belong to this ordering and ending, and needn't be the alloy's.", "The 4f electrons of Nd are held in the core, as for a trivalent atom, by pslibrary's PAW files with an added f projector that was set by agreement with VASP.", "InGaAs₂ is a small ordered cell, which stands for a crystal whose mixed atoms are usually disordered. Its gap and band edges may differ from a random one's by a few tenths of an eV.", "Nothing tests how far the two crystals would react in time, or whether this interface could be grown. Other faces, endings or oxygen contents can give very different values."], "caution": "Some of these results are doubtful; see the notes after them.", "substrate": {"formula": "InGaAs2", "space_group": "P-4m2", "lattice_lengths_A": [4.129, 4.129, 5.929], "face": "(001)", "cells_in_the_ending": 2, "outer_planes_before_relaxing": "Ga, As₂ at 1.4 Å, In₂ at 3.0 Å", "on_the_relaxed_bare_face": "each element's outermost atom lies at a depth of 0.0 Å for Ga, 0.0 Å for As and 1.7 Å for In", "hse06_gap_eV": 0.56, "r2scan_rvv10_gap_without_spin_orbit_coupling_eV": 0.33, "spin_orbit_coupling_included": true, "bare_ionisation_energy_eV": 4.89, "bare_electron_affinity_eV": 4.33}, "film": {"formula": "NdSe", "space_group": "Fm-3m", "lattice_lengths_A": [5.956, 5.956, 5.956], "face": "(100)", "cells_in_the_ending": 1, "outer_planes_before_relaxing": "NdSe, NdSe at 3.0 Å", "on_the_relaxed_bare_face": "each element's outermost atom lies at a depth of 0.0 Å for Se and 0.5 Å for Nd", "note": "The lattice lengths are the unstrained crystal's, and the bare levels the strained film's.", "bare_work_function_eV": 2.66}, "fit": "2 cells of NdSe(100) on 2 of InGaAs₂(001), with [010] along [110], in 34.1 Å² and 48 atoms; the film is strained by −2.0% and −2.0% in the plane and +0.5% along its normal", "values": {"electron_barrier_eV": -0.5, "hole_barrier_eV": 1.06, "work_of_separation_J_per_m2": 1.34, "shortest_distance_across_A": 2.82, "interface_dipole_eV": -1.17}, "standard_errors": {"electron_barrier_eV": 0.5, "hole_barrier_eV": 0.5, "interface_dipole_eV": 0.5}, "definitions": {"electron_barrier_eV": "The substrate's conduction edge less the Fermi level.", "hole_barrier_eV": "The Fermi level less the substrate's valence edge.", "work_of_separation_J_per_m2": "The energy to part the interface into two relaxed slabs, with the film still strained.", "shortest_distance_across_A": "The shortest distance between an atom of the substrate and one of the film.", "interface_dipole_eV": "How far joining raises the film's levels against the substrate's, from where a common vacuum level puts them.", "standard_errors": "Rough allowances for tied endings, a field in a slab, charge in r²SCAN's bands or a semimetal's gap on the k-mesh. They aren't statistical, and leave out the method's own error."}, "search": ["the learned potential PET-MAD, with D3's dispersion, relaxed 32 placings of 2 pairs of endings, and has a work of separation of 1.49 J/m² for this one", "InGaAs₂(001) is made neutral by a partly filled outer plane, and ends, before relaxing and in 2 cells of its face, in Ga, As₂ at 1.4 Å, In₂ at 3.0 Å", "NdSe ends, before relaxing and in one cell of its face, in NdSe, NdSe at 3.0 Å", "InGaAs₂'s indices are on its ordered cell's axes, and its (001) is the (100) face of its parent zincblende", "the potential has no spin, and was given La in place of Nd"], "other_endings": ["in the same DFT with InGaAs₂ ending in In, As₂ at 1.6 Å, Ga₂ at 3.0 Å, which ranks 0.14 J/m² behind: electron barrier −0.38 eV, hole barrier 0.94 eV, dipole −0.93 eV and work of separation 1.24 J/m², with a bare ionisation energy of 4.52 eV for InGaAs₂ and Se–In nearest across (its joined cell's furthest atom, of In, moved 1.37 Å; less sure, for charge in r²SCAN's own bands, a negative barrier and a rearranged joined cell)"], "bonding": "shortest distance across 2.82 Å (Se–Ga, the film's atom first); contacts within 1.17 times their covalent radii and 0.7 Å of both atoms' shortest: Se–Ga 2.9 per nm² at 2.82 Å, Nd–Ga 5.9 per nm² at 3.03 Å, Nd–As 11.7 per nm² at 3.14–3.21 Å", "structure": {"cell_A": [[4.129, 4.129, 0.0], [-4.129, 4.129, 0.0], [0.0, 0.0, 48.0]], "symbols": "Ga As As In In As As Ga Ga As As In In As As Ga Ga As As In In As As Ga Ga As As In In As As Ga Nd Se Nd Se Nd Se Nd Se Nd Se Nd Se Nd Se Nd Se", "substrate_atoms": 32, "positions_from_the_learned_potential_A": [[-2.06, 6.19, 7.16], [2.06, 4.36, 7.19], [-2.07, 3.89, 7.2], [-0.0, 8.25, 8.88], [-0.0, 4.12, 8.89], [0.0, 6.19, 10.5], [-0.0, 2.06, 10.5], [2.06, 2.06, 11.86], [-2.06, 2.06, 11.86], [2.06, 4.13, 13.22], [-2.06, 4.13, 13.22], [0.0, 0.0, 14.82], [0.0, 4.13, 14.82], [0.0, 6.19, 16.42], [0.0, 2.06, 16.42], [2.06, 2.06, 17.79], [-2.06, 2.06, 17.79], [2.06, 4.13, 19.15], [-2.06, 4.13, 19.15], [0.0, 0.0, 20.75], [0.0, 4.13, 20.75], [0.0, 6.19, 22.35], [0.0, 2.06, 22.35], [2.06, 2.06, 23.72], [-2.06, 2.06, 23.72], [2.07, 4.14, 25.06], [-2.07, 4.12, 25.12], [4.09, 4.15, 26.68], [0.04, 4.15, 26.67], [-0.17, 6.19, 28.35], [0.18, 2.07, 28.35], [-2.06, 2.92, 28.88], [2.06, 2.12, 40.49], [0.0, 4.19, 40.84], [-0.0, 4.18, 37.6], [2.06, 2.12, 37.56], [2.06, 2.13, 34.56], [-0.0, 4.19, 34.42], [-0.02, 4.18, 30.76], [2.06, 2.12, 31.59], [-2.06, 2.12, 40.49], [0.0, 0.06, 40.84], [-0.0, 0.06, 37.6], [-2.06, 2.12, 37.56], [-2.06, 2.13, 34.58], [0.0, 0.06, 34.42], [0.02, 0.05, 30.75], [-2.06, 2.07, 31.6]], "relaxed_positions_A": [[-2.06, 6.19, 7.16], [2.06, 4.36, 7.19], [-2.07, 3.89, 7.2], [-0.0, 8.25, 8.88], [-0.0, 4.12, 8.89], [0.0, 6.19, 10.5], [-0.0, 2.06, 10.5], [2.06, 2.06, 11.86], [-2.06, 2.06, 11.86], [2.06, 4.13, 13.22], [-2.06, 4.13, 13.22], [0.0, 0.0, 14.82], [0.0, 4.13, 14.82], [0.0, 6.19, 16.42], [0.0, 2.06, 16.42], [2.06, 2.06, 17.79], [-2.06, 2.06, 17.79], [2.06, 4.13, 19.15], [-2.06, 4.13, 19.15], [0.0, 0.0, 20.75], [0.0, 4.13, 20.75], [0.0, 6.19, 22.35], [0.0, 2.06, 22.35], [2.06, 2.06, 23.72], [-2.06, 2.06, 23.72], [2.06, 4.13, 25.06], [-2.06, 4.12, 25.11], [4.08, 4.15, 26.69], [0.05, 4.15, 26.69], [-0.18, 6.19, 28.35], [0.19, 2.06, 28.35], [-2.06, 2.87, 28.87], [2.06, 2.12, 40.3], [0.0, 4.18, 40.65], [0.0, 4.18, 37.42], [2.07, 2.12, 37.38], [2.07, 2.13, 34.47], [-0.01, 4.18, 34.28], [-0.09, 4.18, 30.75], [2.07, 2.17, 31.53], [-2.06, 2.12, 40.3], [0.0, 0.06, 40.65], [0.0, 0.05, 37.42], [-2.06, 2.12, 37.38], [-2.06, 2.1, 34.49], [0.01, 0.05, 34.28], [0.09, 0.05, 30.75], [-2.06, 2.02, 31.55]], "largest_force_eV_per_A": 0.022}, "notes_on_the_results": {"known_limit": "Against measurements of liquid metals on crystals with a gap, this method's works of separation did worse than predicting no change. They are those of ideal, clean faces, and can be many times the measured ones, above all on diamond, SiC and nitrides. ", "warnings": ["InGaAs₂'s bare levels, and so the dipole, are those of its partly filled plane, and may be far from a real surface's. So may the line-up, where the crystals hardly bond.", "The Fermi level has reached r²SCAN's own conduction band, whose carriers hold it back, so the barriers are less sure. The edges are read just behind the relaxed atoms.", "A negative barrier's size isn't reliable, since the edges were corrected after the charge had settled, and the k-mesh misses the band's extremum. It means that there is little or no barrier, and that the other is about the gap.", "Alone, the slab of InGaAs₂ has rearranged, moving an atom of Ga by 1.2 Å. Its bare levels are that slab's, and the work is measured against it."]}, "run_times": ["structure search with the learned potential PET-MAD and D3 (48 atoms): 88 s on 16 vCPUs (Intel Xeon).", "r²SCAN+rVV10 potentials and edges of a bulk crystal in our DFT code (4 atoms): 6 s on 16 vCPUs (AMD EPYC).", "HSE06 band edges of a bulk crystal in our DFT code (4 atoms): 7 s on 16 vCPUs (AMD EPYC).", "r²SCAN+rVV10 relaxation of a slab in our DFT code, 5 runs (16 to 48 atoms): 35 to 332 s each on 16 vCPUs (AMD EPYC, Intel Xeon).", "r²SCAN+rVV10 single point of a slab in our DFT code, 5 runs (16 to 48 atoms): 19 to 203 s each on 16 vCPUs (AMD EPYC)."]}